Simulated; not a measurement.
{"formula": "Hg3Sb2At2", "space_group": "P-1", "property": "orbital make-up of the electronic states", "method": {"name": "r²SCAN+rVV10, with Löwdin's projections of the states", "program": "our DFT code", "known_error": "In our tests on 61 crystals, our DFT code and VASP agreed within 0.05 eV on a centre and 1 point on a share nine times in ten, but another choice of orbitals often changes a share by 10 to 60% of itself, and typically moves a centre by 0.1 eV, or by 0.3 for an early metal's d and 0.7 for a metal's p."}, "notes": ["Our DFT code projects the states on free atoms' orbitals, made orthogonal by Löwdin's method, and our own script averages over energy, so counts and shares are approximate.", "A shell's centre is the mean energy of the middle 80% of its filled states, over all its element's atoms, and its marks are the means around their 10% and 90% points. Its count includes its share of the bonds, so a formally empty shell has one too.", "Energies are from the valence-band top, and states are counted down to −17 eV. A shell may have gaps between its marks, so its centre is a mean and needn't be a level. Weight in a distant band can pull a mark far out, and the centre too.", "The shares of the highest filled and the lowest empty state are means over any states that are degenerate with them. Those within 0.3 eV can differ, since a flatter band nearby can outweigh that state.", "These states are calculated without spin–orbit coupling, which would split At 6p, Hg 5d and Sb 5p.", "The remaining notes are on the crystal's structure and ground state.", "Nearly all the compounds of At from which the hull is built are copies of like elements' compounds, so a missing competing phase is likelier than usual.", "Spin–orbit coupling, left out unless a result names it, is strong in At. In our r²SCAN tests it raised four astatides' formation energies by 0.2 eV per At atom, lowered KAtF₄'s by as much, and narrowed the astatides' gaps by up to 0.9 eV."], "caution": "Some of these results are doubtful; see the notes after them.", "structure": {"cell": {"a": 4.613, "b": 6.675, "c": 9.248, "alpha": 97.57, "beta": 120.29, "gamma": 93.79}, "sites": [["Hg", "1a", 0, 0, 0], ["Hg", "2i", 0.1731, 0.7087, 0.3593], ["Sb", "2i", 0.2898, 0.6557, 0.0997], ["At", "2i", 0.1415, 0.7874, 0.6623]], "relaxed_in": "r²SCAN+rVV10", "starting_structure": "a guess, made by putting other elements into another crystal's structure, with its cell estimated from like compounds, by learned potentials and a fit to DFT's volumes"}, "values": {"filled_shells": {"Hg 5d": {"electrons_per_atom": 9.9, "centre_eV": -6.91, "lower_mark_eV": -7.3, "upper_mark_eV": -6.6}, "Sb 5s": {"electrons_per_atom": 1.9, "centre_eV": -8.86, "lower_mark_eV": -10.7, "upper_mark_eV": -3.8}, "Sb 5p": {"electrons_per_atom": 3.6, "centre_eV": -2.37, "lower_mark_eV": -6.3, "upper_mark_eV": -0.6}, "At 6p": {"electrons_per_atom": 5.5, "centre_eV": -2.38, "lower_mark_eV": -4.9, "upper_mark_eV": -1.1}}, "shares_within_0.3_eV_of_the_valence_band_top_percent": {"Sb 5p": 79, "At 6p": 10, "Sb 5s": 2, "Hg 5d": 1, "the rest": 8}, "shares_within_0.3_eV_of_the_conduction_band_bottom_percent": {"Sb 5p": 24, "At 6p": 21, "Hg 5d": 2, "Sb 5s": 1, "the rest": 52}, "shares_of_the_highest_filled_state_percent": {"Sb 5p": 76, "At 6p": 13, "Hg 5d": 1, "Sb 5s": 1, "the rest": 9}, "shares_of_the_lowest_empty_state_percent": {"Sb 5p": 23, "At 6p": 22, "Hg 5d": 1, "Sb 5s": 1, "the rest": 53}}, "ground_state": {"method": "r²SCAN+rVV10", "program": "our DFT code", "energy_above_hull_meV_per_atom": 19, "magnetic_order": "none"}, "notes_on_the_results": {"notes": ["The rest of the states lies in shells that aren't named, such as most elements' outer s, or in no orbital, as between the atoms. At the conduction-band bottom it is so large that the named shells are a poor description. Most metals' empty p shells aren't projected on, so their neighbours' counts and shares take in part of that weight.", "The remaining notes are on the crystal's structure and ground state.", "The crystal's relaxation moved far from the starting structure.", "In r²SCAN+rVV10, a gap as narrow as this crystal's is often half the real one, or less."]}, "run_times": {"this_property": ["Our DFT code, r²SCAN+rVV10 single point with density of states (7 atoms, 140 k-points, 756-point k-mesh for the density of states): 58 s on 16 vCPUs (Intel Xeon)."]}}